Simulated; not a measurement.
{"formula": "Sc2Pd3Sn2", "space_group": "R3m", "property": "a calculation that gave no result", "of": {"calculation": "a search for hops in a learned potential", "settings": {"ion": "Pd", "by": "vacancy"}}, "method": {"name": "a search for hops in a learned potential, for the crystal as relaxed in r²SCAN", "program": "UPET 0.3.1, and the DFT code"}, "structure": {"cell": {"a": 4.567, "c": 22.297}, "sites": [["Sc", "3a", 0, 0, 0], ["Sc", "3a", 0, 0, 0.4914], ["Pd", "3a", 0, 0, 0.1218], ["Pd", "3a", 0, 0, 0.6206], ["Pd", "3a", 0, 0, 0.8723], ["Sn", "3a", 0, 0, 0.2488], ["Sn", "3a", 0, 0, 0.7443]], "relaxed_in": "r²SCAN", "starting_structure": "a guess, made by putting other elements into another crystal's structure, and relaxing or resizing it with learned potentials"}, "ground_state": {"method": "r²SCAN", "program": "dft", "energy_above_hull_meV_per_atom": 0, "magnetic_order": "none"}, "notes_on_the_results": {"notes": ["No barrier is given for Pd by vacancies, since the lowest path that was found between Pd's own sites needs a hop of 4.57 Å, while Sn's lie 2.76 Å from them, so that a cycle of jumps through those, which isn't tried, may be lower. So DFT had no sound path to calculate. The search ran in the learned potential PET-MAD, in a supercell of 112 atoms that repeats every 12.9 Å, with the crystal's lattice held. The vacancy and its saddles were then relaxed again in a cell of 224 atoms (18.2 Å), whose energies are given. The vacancy is lowest at Pd3. It is 0.73 eV higher at Pd2 and 0.74 eV higher at Pd1. Energies are counted from the vacancy's lowest form. The vacancy's lowest hops are one from Pd3 to Pd3, of 4.57 Å along a, with its saddle at 2.04 eV; one from Pd3 to Pd2, of 3.20 Å, at 2.26 eV; one from Pd3 to Pd1, of 3.23 Å, at 2.48 eV; one from Pd2 to Pd2, of 4.57 Å along a, at 2.83 eV; one from Pd2 to Pd1, of 4.58 Å along ⟨2 −2 1⟩, at 2.94 eV. Of 11 candidate hops, 10 were followed to a saddle, and 1 of those proved to be several hops in a row. As the potential relaxes them, without DFT, the hops that it followed to a saddle cross the crystal in the ab plane at 2.04 eV, which fails a check and may be far off. That figure doesn't count as a value. Every barrier, place, length and energy here, but the perfect crystal's, comes from structures that the learned potential relaxed and DFT didn't. Within one search, any second potential only recalculates the energies, with no atom moved, and its figures aren't given here."]}, "run_times": {"this_calculation": ["The learned potential PET-MAD, relaxations and nudged elastic bands for a vacancy's hops, then single points of the smaller cell in PET-OMat (111 atoms, at least 10 paths, minima and saddles relaxed again with 223 atoms): 3.3 h on 16 vCPUs (AMD EPYC)."]}}